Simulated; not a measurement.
{"formula": "CsLiUTe3", "space_group": "Cmcm", "property": "a calculation that gave no result", "of": {"calculation": "harmonic phonons", "settings": {"functional": "r2SCAN", "listed": true}}, "method": {"name": "harmonic phonons, for the crystal as relaxed in r²SCAN+rVV10", "program": "dft"}, "notes": ["The remaining notes are on the crystal's structure and ground state.", "A partly filled 5f shell has several states in r²SCAN, and a calculation can end in one that is up to 0.1 eV per atom above the lowest, with another gap and another ranking of the magnetic orders.", "The ground state's moments on uranium are the spins alone, without the orbital moments that spin–orbit coupling brings. The real moments on uranium, and their order, may be quite different, or they may vanish.", "With spin–orbit coupling a gap in r²SCAN+rVV10 is usually too narrow, so it needn't be nearer the real one than the gap without.", "r²SCAN+rVV10 can choose the wrong magnetic order, or give one to a crystal that really has none."], "caution": "Some of these results are doubtful; see the notes after them.", "structure": {"cell": {"a": 4.556, "b": 16.108, "c": 11.783}, "sites": [["Cs", "4c", 0, 0.2571, 0.25], ["Li", "4c", 0, 0.5404, 0.25], ["U", "4a", 0, 0, 0], ["Te", "4c", 0, 0.9463, 0.25], ["Te", "8f", 0, 0.3757, 0.5465]], "relaxed_in": "r²SCAN+rVV10", "starting_structure": "a guess, made by putting other elements into another crystal's structure, and relaxing or resizing it with learned potentials"}, "ground_state": {"method": "r²SCAN+rVV10", "program": "dft", "energy_above_hull_meV_per_atom": 0, "magnetic_order": "ferromagnetic", "kind_of_order_is_decided_in_this_method": false}, "notes_on_the_results": {"notes": ["The spectrum isn't settled, since in the runs for the forces the crystal didn't keep the energy or the gap with which it relaxed.", "The remaining notes are on the crystal's structure and ground state.", "The magnetic order is undecided, since an order that lay near or below parallel spins in rougher runs has no final run on this structure.", "The gap depends on the magnetic order: on the k-points of the final runs in r²SCAN+rVV10, an order with opposed spins at +6.0 meV per U has a gap about 0.4 eV wider than the given order's. Relaxing the crystal in its magnetic order failed or led to another order, so its structure is not its own minimum.", "A distortion to a lower symmetry shifts atoms by up to 0.01 Å, which is averaged out in the structure that is given.", "In r²SCAN+rVV10, a gap as narrow as this crystal's is often half the real one, or less."]}, "run_times": {"this_calculation": ["r²SCAN+rVV10 single point (12 atoms, 128 k-points, spin-polarised): 5.6 min on 16 vCPUs (Intel Xeon)."]}}